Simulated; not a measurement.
{"formula": "Sr5P4", "space_group": "Cmce", "property": "lattice thermal conductivity", "of": {"temperature_K": 300}, "method": {"name": "the phonons' Boltzmann equation with three-phonon, four-phonon and isotope scattering, and wave-like tunnelling between branches, on forces from r²SCAN+rVV10", "program": "The DFT code, phono3py 4.13 and FourPhonon 1.3, with our own scripts for the force constants", "known_error": "In our test of r²SCAN near 300 K on 44 crystals that are bonded in three dimensions, it lay typically 13% above single crystals' measured values and 50% above polycrystals', and one in ten was off by a factor of 2."}, "notes": ["The conductivity is a mean over directions, for the perfect lattice as it is at 0 K, whether or not that survives to this temperature.", "The force constants were fitted to the forces in 78 randomly displaced supercells, with Born charges found by perturbation theory with r²SCAN.", "The strongest bonds set the cubic forces' share, which says little of a loosely held atom.", "The carriers' medians are weighted by the heat that each mode carries, and that of the free path needn't be the product of the other two. These medians follow whichever modes still carry the heat, so more scattering can raise them.", "Branches are counted from the lowest at each wavevector.", "The phonons' mesh has 490 wavevectors, and a listed mode's share of the heat is that of all its equivalent wavevectors together. The modes nearest Γ also stand for the longer waves that the mesh misses, so their shares, and those of the lowest frequencies, depend on the mesh.", "Tunnelling between branches is in the conductivity, and is left out of the shares of the heat and of the medians.", "An element's sites are numbered in the order in which the structure lists them.", "Wavevectors q are in the reciprocal axes of the conventional cell."], "caution": "The crystal's structure or ground state is in some doubt; see the notes after the results.", "structure": {"cell": {"a": 15.729, "b": 7.918, "c": 7.963}, "sites": [["Sr", "4a", 0, 0, 0], ["Sr", "16g", 0.147, 0.1686, 0.3365], ["P", "8d", 0.1963, 0, 0], ["P", "8f", 0, 0.103, 0.6025]], "relaxed_in": "r²SCAN+rVV10", "starting_structure": "a guess, made by putting other elements into another crystal's structure, and relaxing or resizing it with learned potentials"}, "values": {"conductivity_W_per_m_K": 2.2, "conductivity_by_axis_W_per_m_K": {"a": 2.1, "b": 2.0, "c": 2.4}, "isotopically_pure_conductivity_W_per_m_K": 2.2, "conductivity_in_100_nm_grains_W_per_m_K": 1.5, "conductivity_by_axis_within_one_100_nm_grain_W_per_m_K": {"a": 1.4, "b": 1.4, "c": 1.7}, "frequency_below_which_heat_is_carried_in_100_nm_grains_cm-1": {"50%": 50, "90%": 139}, "percent_of_heat_by_the_lowest_three_branches_in_100_nm_grains": 63, "lattice_thermal_diffusivity_mm2_per_s": 1.5, "isochoric_heat_capacity_MJ_per_m3_K": 1.42, "heat_carriers": {"median_free_path_nm": 35, "median_speed_km_per_s": 2.6, "median_lifetime_ps": 13, "percent_of_heat_capacity_that_carries_half_the_heat": 0.54}, "frequency_below_which_heat_is_carried_cm-1": {"50%": 38, "90%": 118}, "percent_of_heat_by_frequency_cm-1": {"0 to 20": 10, "20 to 40": 44, "40 to 60": 19, "60 to 80": 9, "80 to 100": 5, "100 to 120": 4, "120 to 140": 3, "140 to 160": 3, "over 160": 4}, "percent_of_heat_by_branch": {"1": 20, "2": 31, "3": 25, "4": 2, "5": 2, "6": 1, "7 to 54": 20}, "modes_that_carry_the_most_heat": [{"branch": 3, "at": "q = (1/5, 0, 0)", "equivalent_wavevectors": 2, "frequency_cm-1": 22, "speed_km_per_s": 5.0, "lifetime_ps": 71, "percent_of_heat": 3.9}, {"branch": 3, "at": "q = (0, 1/7, 0)", "equivalent_wavevectors": 2, "frequency_cm-1": 30, "speed_km_per_s": 5.0, "lifetime_ps": 38, "percent_of_heat": 3.4}, {"branch": 2, "at": "q = (1/5, 0, 1/7)", "equivalent_wavevectors": 4, "frequency_cm-1": 23, "speed_km_per_s": 3.0, "lifetime_ps": 55, "percent_of_heat": 2.8}, {"branch": 2, "at": "q = (1/5, 1/7, 0)", "equivalent_wavevectors": 4, "frequency_cm-1": 22, "speed_km_per_s": 3.4, "lifetime_ps": 44, "percent_of_heat": 2.8}, {"branch": 3, "at": "q = (0, 0, 1/7)", "equivalent_wavevectors": 2, "frequency_cm-1": 30, "speed_km_per_s": 4.9, "lifetime_ps": 32, "percent_of_heat": 2.8}, {"branch": 3, "at": "q = (1/5, 0, 1/7)", "equivalent_wavevectors": 4, "frequency_cm-1": 36, "speed_km_per_s": 4.7, "lifetime_ps": 21, "percent_of_heat": 2.7}, {"branch": 2, "at": "q = (0, 0, 1/7)", "equivalent_wavevectors": 2, "frequency_cm-1": 18, "speed_km_per_s": 3.0, "lifetime_ps": 76, "percent_of_heat": 2.4}, {"branch": 2, "at": "q = (1/5, 0, 0)", "equivalent_wavevectors": 2, "frequency_cm-1": 13, "speed_km_per_s": 3.0, "lifetime_ps": 120, "percent_of_heat": 2.4}], "heat_capacity_weighted_anharmonic_linewidth_percent_of_frequency": 2.5, "cubic_forces_at_classical_thermal_displacements_percent_of_harmonic": 19, "four_phonon_percent_of_heat_carrying_phonons_scattering": 5, "tunnelling_percent_of_conductivity": 9}, "ground_state": {"method": "r²SCAN+rVV10", "program": "dft", "energy_above_hull_meV_per_atom": 0, "magnetic_order": "none"}, "notes_on_the_results": {"notes": ["The conductivity would be 5% higher without four-phonon scattering, and unchanged in the relaxation-time approximation.", "Our own correction for the longest sound waves, which phono3py's mesh samples poorly, gives 13% of the conductivity.", "The grains' walls are taken to scatter every phonon. The conductivity in grains includes 0.21 W/(m K) of tunnelling, which was calculated again with the walls' scattering added to the modes' widths. The values by axis within one grain include tunnelling.", "Tunnelling isn't calculated again for the mean values without four-phonon scattering and with one isotope of each element, but is held at 0.21 W/(m K).", "By the fitted force constants, the lowest optical mode at Γ is 54 cm⁻¹, with 83% of its kinetic energy on Sr (56% on Sr2 and 27% on Sr1) and 17% on P; and the lowest mode of the waves that double the cell, at the zone-boundary point q = (1, 0, 0), is 16 cm⁻¹, with 83% of its kinetic energy on Sr (76% on Sr2) and 17% on P. Under 40 cm⁻¹ the fit can be off by tens of cm⁻¹, and can hide a weak instability. A mode can be low because its atoms are heavy, so these shares needn't show which atom is held most loosely.", "A separate calculation of its harmonic spectrum, by frozen waves, found no imaginary mode at its own wavevectors.", "The remaining notes are on the crystal's structure and ground state.", "At its size, the gap in r²SCAN+rVV10 is typically 20 to 40% too narrow, by our tests, and can be under half the real one."]}, "run_times": {"this_property": ["Drawing of randomly displaced supercells: 1 s on 4 vCPUs (Intel Xeon).", "r²SCAN+rVV10 single point, 82 runs: from 7 s (72 atoms, 2 k-points) to 43 s (90 atoms, 2×2×2 k-mesh) on 16 vCPUs, summing to 27 min.", "r²SCAN DFPT permittivity and Born charges with their ground state (18 atoms, 48 k-points, further k-points of its own for the field's response): 50 s on 16 vCPUs (AMD EPYC).", "phono3py and FourPhonon, phonon Boltzmann transport with three-phonon scattering and randomly sampled four-phonon processes, after a fit of force constants to given forces (18 atoms, 490 three-phonon q-points): 7.3 min on 16 vCPUs (Intel Xeon).", "Together these used 9.4 vCPU-hours."]}}